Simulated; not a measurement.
{"series": "Diffusion of P along the Σ11 (113)[1-10] symmetric tilt boundary of metals", "what_changes": "the host", "about": "These values are gathered from the members' own records, and the series may have further members that aren't given here. A pair of members is compared in the methods that have both. The methods disagree on it if two put it in opposite orders, each by more than any stated margin, and it's otherwise too close to tell if one is within that margin. Signs are counted likewise. A percentage is null where the mean size is within the margin. Agreement between methods doesn't show that they're right.", "quantities": [{"quantity": "activation energy in the easiest direction, in eV", "methods_and_checks": [{"for": ["Al (fcc)", "Cu (fcc)", "Mo (bcc)", "Rh (fcc)", "Ir (fcc)"], "about": "r²SCAN forms and saddles in the DFT code, from a learned potential's search, with the other methods as single points on those structures, scaled to their own lattices. They're at 0 K, with one defect in a small periodic cell. Each activation energy counts from the lowest state in its own cell, so a boundary that binds the mover can have a higher one than the crystal and still carry more. H, B, C, N and O were made to travel only as interstitials. This sort missed its lab check, of activation energies in metals. Differences between guests in one metal were off by 0.41 eV, or 148% of their measured size. Differences between metals' self-diffusion were off by 0.50 eV, or 54% of their measured size. Most guests' measurements are of the triple product, which includes segregation, and were compared with the route's top over the guest in the perfect crystal. The median of three of our higher-energy boundaries stood for a polycrystal. Each was taken in its easiest direction, though a real polycrystal needs the harder ones too."}, {"for": ["Co (fcc)", "Ni (fcc)"], "about": "Each activation energy counts from the lowest state in its own cell, so a boundary that binds the mover can have a higher one than the crystal and still carry more. H, B, C, N and O were made to travel only as interstitials. This sort missed its lab check, of activation energies in metals. Differences between guests in one metal were off by 0.41 eV, or 148% of their measured size. Differences between metals' self-diffusion were off by 0.50 eV, or 54% of their measured size. Most guests' measurements are of the triple product, which includes segregation, and were compared with the route's top over the guest in the perfect crystal. The median of three of our higher-energy boundaries stood for a polycrystal. Each was taken in its easiest direction, though a real polycrystal needs the harder ones too."}], "members": [{"member": "Al (fcc)", "r²SCAN": 1.0, "PBEsol": 1.04, "RPBE": 0.85}, {"member": "Co (fcc)"}, {"member": "Ni (fcc)"}, {"member": "Cu (fcc)", "r²SCAN": 1.33, "PBEsol": 1.43, "RPBE": 1.16}, {"member": "Mo (bcc)", "r²SCAN": 1.33, "PBEsol": 1.37, "RPBE": 1.2}, {"member": "Rh (fcc)", "r²SCAN": 2.14, "PBEsol": 2.37, "RPBE": 2.01}, {"member": "Ir (fcc)", "r²SCAN": 2.25, "PBEsol": 2.68, "RPBE": 2.13}]}, {"quantity": "segregation energy of the lowest state, in eV (negative where it's bound)", "methods_and_checks": [{"for": ["Al (fcc)", "Cu (fcc)", "Mo (bcc)", "Rh (fcc)", "Ir (fcc)"], "about": "r²SCAN forms and saddles in the DFT code, from a learned potential's search, with the other methods as single points on those structures, scaled to their own lattices. They're at 0 K, with one defect in a small periodic cell. Each activation energy counts from the lowest state in its own cell, so a boundary that binds the mover can have a higher one than the crystal and still carry more. H, B, C, N and O were made to travel only as interstitials. This sort missed its lab check, of activation energies in metals. Differences between guests in one metal were off by 0.41 eV, or 148% of their measured size. Differences between metals' self-diffusion were off by 0.50 eV, or 54% of their measured size. Most guests' measurements are of the triple product, which includes segregation, and were compared with the route's top over the guest in the perfect crystal. The median of three of our higher-energy boundaries stood for a polycrystal. Each was taken in its easiest direction, though a real polycrystal needs the harder ones too."}, {"for": ["Co (fcc)", "Ni (fcc)"], "about": "Each activation energy counts from the lowest state in its own cell, so a boundary that binds the mover can have a higher one than the crystal and still carry more. H, B, C, N and O were made to travel only as interstitials. This sort missed its lab check, of activation energies in metals. Differences between guests in one metal were off by 0.41 eV, or 148% of their measured size. Differences between metals' self-diffusion were off by 0.50 eV, or 54% of their measured size. Most guests' measurements are of the triple product, which includes segregation, and were compared with the route's top over the guest in the perfect crystal. The median of three of our higher-energy boundaries stood for a polycrystal. Each was taken in its easiest direction, though a real polycrystal needs the harder ones too."}], "members": [{"member": "Al (fcc)", "r²SCAN": -0.34, "PBEsol": -0.24, "RPBE": -0.26}, {"member": "Co (fcc)"}, {"member": "Ni (fcc)"}, {"member": "Cu (fcc)", "r²SCAN": -0.24, "PBEsol": -0.23, "RPBE": -0.2}, {"member": "Mo (bcc)", "r²SCAN": -2.22, "PBEsol": -2.04, "RPBE": -2.02}, {"member": "Rh (fcc)", "r²SCAN": -0.78, "PBEsol": -0.64, "RPBE": -0.85}, {"member": "Ir (fcc)", "r²SCAN": -0.98, "PBEsol": -0.98, "RPBE": -0.88}]}, {"quantity": "activation energy in the easiest direction less the perfect crystal's, in eV", "methods_and_checks": [{"for": ["Al (fcc)", "Cu (fcc)", "Mo (bcc)", "Rh (fcc)", "Ir (fcc)"], "about": "r²SCAN forms and saddles in the DFT code, from a learned potential's search, with the other methods as single points on those structures, scaled to their own lattices. They're at 0 K, with one defect in a small periodic cell. Each activation energy counts from the lowest state in its own cell, so a boundary that binds the mover can have a higher one than the crystal and still carry more. H, B, C, N and O were made to travel only as interstitials. This sort missed its lab check, of activation energies in metals. Differences between guests in one metal were off by 0.41 eV, or 148% of their measured size. Differences between metals' self-diffusion were off by 0.50 eV, or 54% of their measured size. Most guests' measurements are of the triple product, which includes segregation, and were compared with the route's top over the guest in the perfect crystal. The median of three of our higher-energy boundaries stood for a polycrystal. Each was taken in its easiest direction, though a real polycrystal needs the harder ones too."}, {"for": ["Co (fcc)", "Ni (fcc)"], "about": "Each activation energy counts from the lowest state in its own cell, so a boundary that binds the mover can have a higher one than the crystal and still carry more. H, B, C, N and O were made to travel only as interstitials. This sort missed its lab check, of activation energies in metals. Differences between guests in one metal were off by 0.41 eV, or 148% of their measured size. Differences between metals' self-diffusion were off by 0.50 eV, or 54% of their measured size. Most guests' measurements are of the triple product, which includes segregation, and were compared with the route's top over the guest in the perfect crystal. The median of three of our higher-energy boundaries stood for a polycrystal. Each was taken in its easiest direction, though a real polycrystal needs the harder ones too."}], "members": [{"member": "Al (fcc)", "r²SCAN": -0.23, "PBEsol": -0.11, "RPBE": -0.16}, {"member": "Co (fcc)"}, {"member": "Ni (fcc)"}, {"member": "Cu (fcc)", "r²SCAN": -0.18, "PBEsol": -0.21, "RPBE": -0.13}, {"member": "Mo (bcc)", "r²SCAN": -2.71, "PBEsol": -2.53, "RPBE": -2.42}, {"member": "Rh (fcc)", "r²SCAN": 0.07, "PBEsol": -0.14, "RPBE": 0.11}, {"member": "Ir (fcc)", "r²SCAN": 0.12, "PBEsol": 0.09, "RPBE": 0.08}]}, {"quantity": "activation energy of that mover's dilute flux in the easiest direction less the perfect crystal's, in eV (with the segregation energy counted)", "methods_and_checks": [{"for": ["Al (fcc)", "Cu (fcc)", "Mo (bcc)", "Rh (fcc)", "Ir (fcc)"], "about": "r²SCAN forms and saddles in the DFT code, from a learned potential's search, with the other methods as single points on those structures, scaled to their own lattices. They're at 0 K, with one defect in a small periodic cell. Each activation energy counts from the lowest state in its own cell, so a boundary that binds the mover can have a higher one than the crystal and still carry more. H, B, C, N and O were made to travel only as interstitials. This sort missed its lab check, of activation energies in metals. Differences between guests in one metal were off by 0.41 eV, or 148% of their measured size. Differences between metals' self-diffusion were off by 0.50 eV, or 54% of their measured size. Most guests' measurements are of the triple product, which includes segregation, and were compared with the route's top over the guest in the perfect crystal. The median of three of our higher-energy boundaries stood for a polycrystal. Each was taken in its easiest direction, though a real polycrystal needs the harder ones too."}, {"for": ["Co (fcc)", "Ni (fcc)"], "about": "Each activation energy counts from the lowest state in its own cell, so a boundary that binds the mover can have a higher one than the crystal and still carry more. H, B, C, N and O were made to travel only as interstitials. This sort missed its lab check, of activation energies in metals. Differences between guests in one metal were off by 0.41 eV, or 148% of their measured size. Differences between metals' self-diffusion were off by 0.50 eV, or 54% of their measured size. Most guests' measurements are of the triple product, which includes segregation, and were compared with the route's top over the guest in the perfect crystal. The median of three of our higher-energy boundaries stood for a polycrystal. Each was taken in its easiest direction, though a real polycrystal needs the harder ones too."}], "members": [{"member": "Al (fcc)", "r²SCAN": -0.57, "PBEsol": -0.35, "RPBE": -0.42}, {"member": "Co (fcc)"}, {"member": "Ni (fcc)"}, {"member": "Cu (fcc)", "r²SCAN": -0.42, "PBEsol": -0.44, "RPBE": -0.33}, {"member": "Mo (bcc)", "r²SCAN": -4.93, "PBEsol": -4.57, "RPBE": -4.44}, {"member": "Rh (fcc)", "r²SCAN": -0.72, "PBEsol": -0.78, "RPBE": -0.74}, {"member": "Ir (fcc)", "r²SCAN": -0.86, "PBEsol": -0.89, "RPBE": -0.81}]}]}